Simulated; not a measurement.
{"reaction": "Ru(CO)4 + GeH4 → RuH(GeH3)(CO)4", "what": "Oxidative addition in the gas: the metal inserts into the Ge–H bond of GeH4.", "about": "One reaction of two uncharged molecules in the gas. The first is a precursor for atomic layer or chemical vapour deposition, a fragment of one or the product of its earlier exchanges, and the other a co-reactant, etchant, by-product or radical that it may meet. Such reactions run where doses overlap, and are only analogues of those on a surface. The reaction was listed by rule, so the same pair may react faster in another way, and its molecules may never have been made. Each is taken as a monomer, though some, such as BH3 and many of Al's, dimerise. Formulas show which atoms are joined, and no multiple bonds.", "method": {"program": "PySCF 2.15.1, in Gaussian basis sets with density fitting. Elements beyond Kr have scalar-relativistic core potentials, and lighter ones no relativity.", "search": "The learned potential OrbMol-v2 searched each molecule's shapes, conformers and spins. It sought the path from random guesses with the bonds half made, and by drawing the free molecules together, and followed each saddle down on both sides. Isomers of one complex are taken to interconvert freely.", "structures": "The lowest few forms of each molecule and the lowest path's saddles were relaxed in ωB97X-D3(BJ), in def2-TZVP with def2-SVP on C and H. So were that path's intermediates, and the reactants' complex and the deepest one where the potential binds them by over 34 kJ/mol, in one whole spin. That functional also gave the harmonic vibrations (by finite differences), the dipoles, the Mayer bond orders and the Hirshfeld charges, whose free atoms are spherical, spin-restricted Hartree–Fock ones.", "energies": "Single points on those structures in def2-TZVPD, with no counterpoise correction. ωB97M-V is the main method, and each molecule has the spin that is lowest in it. Open shells are unrestricted, and so is a singlet saddle, pair's complex or molecule with a partly filled d shell, where ωB97X-D3(BJ) finds that lower. Those states were tested for stability only in that functional, from which the others start. The d⁰ molecules of Cr, Ru and Os were tested too, unless a doubt says otherwise, but are taken as open shells only where all four functionals prefer that by 8 kJ/mol or more, since exact exchange favours it. Other singlet molecules are restricted and untested. r²SCAN has no exact exchange, and usually puts barriers too low. Spin–orbit coupling is left out, but for the levels of free O, OH and halogen atoms, which are from separate first-order PBE0 runs in our DFT code.", "CCSD(T)": "On restricted Hartree–Fock orbitals with a frozen core, in def2-TZVPP, plus MP2's change on going to def2-QZVPP. It isn't extrapolated to a complete basis. Transition metals' outer s and p shells, and the d shells of Ga to Br and In to I, are correlated in these valence bases with no counterpoise correction, which overbinds their saddles and complexes (by up to 26 kJ/mol, or 39%, in a few tests in MP2).", "thermal_terms": "Ideal gases at 1 bar, of rigid rotors with unscaled harmonic vibrations, each in one conformer. The entropy of modes under about 100 cm⁻¹ is damped by Grimme's formula. All the methods share these terms.", "rates": "Transition-state theory from the free reactants over each saddle, with Eckart's tunnelling. That is in series with their meeting, as hard spheres 5 Å across, and with the products' parting, by detailed balance with such a meeting (or for a single product, with its falling apart at kT/h). They're forward rates, in the limit of high pressure, with any complex in a steady state. An error of 10 kJ/mol changes one eightfold at 300 °C. The shared entropies' error can be tenfold too, and isn't in the spread."}, "known_errors": ["Against measurements on small molecules, ωB97M-V missed three of our five marks. Its reaction enthalpies are off by 7 kJ/mol on average (8%) in 27 cases with no transition metal, which passed, and by 20 (24%) in 14 with one, which missed. Its 16 rates of abstraction are off threefold on average, which passed. Its 12 other rates are off twentyfold, and their changes between like cases by 106%, which missed. The worst are its only two of transition metals: Ti(NMe2)4 with NH3 is ten million times too slow, for no known reason, and Fe(CO)4 with H2, which changes spin, 20,000 times too fast. Its 20 activation energies are off by 7 kJ/mol (42%), which missed. In that order CCSD(T), which lacks that Ti case, is off by 6%, 16%, elevenfold, eightfold and 21%. Four more cases have no calculated rate. Nearly all the rates are of silanes and germanes, and none is of Mo, W, Ru, Rh or Ir, nor of an exchange between centres, a silylation, an addition to an oxo or a transfer of O.", "In 47 random cases with a rate, most of them small, a separate search from other random starts gave one over ten times higher in 1 (2%), by 300,000 times, and over ten times lower in 2.", "DFT refines only the potential's lowest saddle for a stage, unless that fails. "], "molecules": {"Ru(CO)4": {"spin": "singlet", "charges_e": ["Ru +0.13"], "dipole_D": 1.3, "symmetry_number": 2}, "GeH4": {"spin": "singlet", "reacting_bonds": ["Ge–H 1.53 Å, order 0.96"], "charges_e": ["Ge +0.24"], "dipole_D": 0.0, "symmetry_number": 12}, "RuH(GeH3)(CO)4": {"spin": "singlet", "reacting_bonds": ["Ru–Ge 2.51 Å, order 0.74", "Ru–H 1.63 Å, order 0.83"], "charges_e": ["Ru +0.17"], "dipole_D": 1.78, "symmetry_number": 1}}, "the_parted_bond_in_the_product": "Ge–H 2.77 Å, order 0.00", "reaction_enthalpy_at_298_K_kJ_mol": {"ωB97M-V": -162.3, "PW6B95-D3(BJ)": -134.7, "PBE0-D3(BJ)": -147.9, "r²SCAN-D4": -143.9, "CCSD(T)": -157.2, "range": "27.6 kJ/mol, 18% of their mean size", "signs": "agree"}, "of_which_zero_point_kJ_mol": 8.7, "reaction_entropy_at_298_K_J_mol_K": -149.1, "ωB97M-V_reaction_free_energy_at_1_bar_kJ_mol": {"100 °C": -106.2, "200 °C": -90.8, "300 °C": -75.5, "400 °C": -60.4}, "paths": [{"whole_spin": "singlet", "tries": 64, "path": "The lowest found. A lower one may exist.", "stages": [{"no_barrier": "On the potential the free reactants can fall together into the product with no barrier. ωB97X-D3(BJ) single points at 25 places on that approach, from +13 to -179 kJ/mol over those molecules in their lowest spins, show none over 4 kJ/mol, though one between two of them wouldn't show, and that functional and basis tend to bind more than ωB97M-V does."}]}], "rates": {"no_saddle": "The methods enter only by the reaction's free energy, so their agreement says nothing of the rate's error.", "°C": [100, 200, 300, 400], "log10_rate_constant_cm3_per_molecule_and_s": {"hard spheres": [-9.5, -9.5, -9.4, -9.4]}, "ωB97M-V_log10_chance_per_collision": [0.0, 0.0, 0.0, 0.0], "ωB97M-V_limited_at_300_°C_by": "the reactants' meeting, so this is only a ceiling, and the need to line up can make the real rate far lower"}, "doubts": ["A single product has to lose its energy in collisions, so at a reactor's low pressure the rate can be far lower, or the product may fall apart in another way."], "run_times": ["search over shapes, conformers and spins, with the learned potential OrbMol-v2, 3 runs (5 to 14 atoms): 10 to 49 s each on 4 vCPUs (AMD EPYC, Intel Xeon).", "ωB97X-D3(BJ) relaxations and vibrations, and single points in four functionals, in PySCF, 2 runs (9 to 14 atoms): 677 to 4,350 s each on 8 vCPUs (AMD EPYC, Intel Xeon).", "ωB97X-D3(BJ) relaxations and vibrations, and single points in four functionals, in PySCF (5 atoms): 24 s on 4 vCPUs (AMD EPYC).", "search for a reaction's path, with the learned potential OrbMol-v2 (14 atoms): 398 s on 16 vCPUs (AMD EPYC).", "ωB97X-D3(BJ) single points along a path, in PySCF (14 atoms): 1,191 s on 8 vCPUs (AMD EPYC).", "CCSD(T) in a triple-zeta basis, and MP2 in that and a quadruple-zeta one, in PySCF (9 atoms): 1,792 s on 16 vCPUs (AMD EPYC).", "CCSD(T) in a triple-zeta basis, and MP2 in that and a quadruple-zeta one, in PySCF (5 atoms): 44 s on 4 vCPUs (AMD EPYC).", "ωB97X-D3(BJ) relaxations and vibrations, and single points in four functionals, in PySCF (14 atoms): 1,942 s on 16 vCPUs (AMD EPYC).", "CCSD(T) in a triple-zeta basis, and MP2 in that and a quadruple-zeta one, in PySCF (14 atoms): 5,262 s on 32 vCPUs (Intel Xeon)."]}